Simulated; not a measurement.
{"formula": "Sc5Ir6In", "space_group": "Immm", "property": "Bader charges", "method": {"name": "r²SCAN, with Bader's analysis of the density", "program": "our DFT code", "known_error": "In our tests on over 100 crystals, our DFT code's and VASP's mean charges of an element differed by 0.01 e in the median, and by about 0.3 e at most, in perchlorates, where our DFT code's match a calculation with all the electrons."}, "notes": ["Sites are numbered by element in the order of the structure's list, and are given only where an element's atoms differ by 0.05 e or more.", "A Bader charge is not an oxidation state: in a salt it's usually smaller, and in an alloy it also counts how the atoms share the space.", "Our own script averages the atoms' charges, and gives any maximum of the density on a bond between two like atoms of a non-metal or metalloid to those atoms.", "Electrons between the atoms, as in an electride, count as an atom's unless the density has a maximum there.", "The values leave out spin–orbit coupling."], "values": {"mean_charges_e": {"Sc": 1.64, "Ir": -1.48, "In": 0.7}, "charges_of_unlike_sites_e": {"Ir1": -1.45, "Ir2": -1.5}, "mean_basin_volumes_Å3": {"Sc": 9.3, "Ir": 22.9, "In": 14.6}}, "structure": {"cell": {"a": 4.538, "b": 6.426, "c": 13.617}, "sites": [["Sc", "2a", 0, 0, 0], ["Sc", "4i", 0, 0, 0.3372], ["Sc", "4j", 0.5, 0, 0.1681], ["Ir", "4h", 0, 0.2578, 0.5], ["Ir", "8l", 0, 0.2465, 0.1687], ["In", "2d", 0.5, 0, 0.5]], "relaxed_in": "r²SCAN", "starting_structure": "a guess, made by putting other elements into another crystal's structure, and relaxing or resizing it with learned potentials"}, "ground_state": {"method": "r²SCAN", "program": "our DFT code", "energy_above_hull_meV_per_atom": 0, "magnetic_order": "none"}, "run_times": {"this_property": ["Our DFT code, r²SCAN single point with Bader charges (12 atoms, 480 k-points): 11 s on 16 vCPUs (AMD EPYC)."]}}